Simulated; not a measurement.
{"title": "Diffusion of In through ZrB₂, as an interstitial", "series": ["Guests in ZrB₂, between the sites", "In in conducting borides, oxides and phosphides, between the sites"], "method": "Plane-wave PAW DFT in our DFT code, in a neutral periodic cell of the ideal crystal, of fixed size, at 0 K, with no zero-point energy or spin–orbit coupling. The learned potentials PET-MAD-S 1.6 and PET-OMat-S 1.0 proposed starting structures, and give none of the values. r²SCAN relaxed them with quicker settings: a 2×2×2 k-mesh, a smearing of 0.2 eV, coarser grids, larger cores for a host's late metals, and plane waves that fade out around 390 eV. r²SCAN's energies are single points at those structures, on a 5×5×5 mesh (interpolated from a coarser one) with that cutoff at 390 eV and a search for lower electronic and magnetic states, and are extrapolated from a smearing of 0.1 eV to none. PBEsol, RPBE and optB86b-vdW gave single points on the coarse mesh, with spin only where r²SCAN has moments and with those structures stretched to each one's own lattice, and take r²SCAN's correction for the mesh.", "search": "As the barrier was high, each potential led a search of its own. In the one that is kept, the potential found 30 forms and tried 251 paths between them. Over both, r²SCAN made 92 relaxations, screened the saddles that could matter by single points, and made 88 climbing-image elastic bands, from bent starts. No saddle's vibrations were calculated. The search lets the guest push out a host atom that stays near, but adds no other defect to the ideal crystal. This is diffusion through the perfect lattice, while in a real film grain boundaries are often much faster.", "definitions": "The migration barrier is the highest saddle of the lowest path found on which the guest can travel without end, over the defect's lowest form. The highest saddle over the guest's own element is the solution energy plus the barrier. The guest comes from body-centred tetragonal In. A relaxation volume is by how much the defect would swell the crystal at a fixed shape (which the bulk modulus also assumes), and directions are on the conventional cell's three axes.", "known_errors": "Interstitials' barriers in compounds haven't been checked against measurements. In tests, a final mesh 1.6 times as dense moved 9 barriers by 0.01 eV on average (0.4% of their size, and 0.03 eV at most), and 21 vacancies' formation energies by 0.03 eV on average (1.4% of their size, and 0.13 eV at most). Cells of twice the size moved 14 barriers by 0.09 eV on average (3.0% of their size, and 0.39 eV at most), and 12 vacancies' formation energies by 0.07 eV on average (2.3% of their size, and 0.29 eV at most). VASP in our DFT code's place moved 7 barriers by 0.01 eV on average (0.3% of their size, and 0.02 eV at most), and 4 vacancies' formation energies by 0.01 eV on average (0.3% of their size, and 0.02 eV at most). The search can miss a lower path or form. Of 53 routes that a test searched again, twice as hard and with other potentials, 4 ended with a saddle or a resting form over 0.1 eV lower, and 2 with one that much higher, by up to 23% of the barrier. ", "host": {"name": "ZrB₂", "structure": "AlB₂ type", "space_group": "P6/mmm (191)", "r²SCAN lattice constants, Å": [3.168, 3.168, 3.551], "r²SCAN bulk modulus, GPa": 243, "supercell": "192 sites, at least 12.67 Å from their images", "formation energy, eV per atom": {"r²SCAN": -1.07, "PBEsol": -1.08, "RPBE": -1.0, "optB86b-vdW": -1.05}, "r²SCAN mean Bader charges, e": {"Zr": 1.65, "B": -0.83}, "r²SCAN chemical potentials, in eV from the pure elements'": {"Zr-rich": {"Zr": 0.0, "B": -1.6}, "B-rich": {"Zr": -3.2, "B": 0.0}}}, "values": {"migration barrier, eV": {"r²SCAN": 4.02, "PBEsol": 4.2, "RPBE": 3.82, "optB86b-vdW": 4.08}, "solution energy, eV": {"r²SCAN": 11.42, "PBEsol": 11.46, "RPBE": 11.39, "optB86b-vdW": 11.31}, "highest saddle over the guest's own element, eV": {"r²SCAN": 15.44, "PBEsol": 15.65, "RPBE": 15.21, "optB86b-vdW": 15.39}, "directions": "That barrier is for travel within the (0 0 1) plane or any equivalent. No way in all three dimensions was established.", "agreement": "r²SCAN, PBEsol, RPBE and optB86b-vdW put the migration barrier from 3.82 to 4.20 eV, a spread of 9% of r²SCAN's value."}, "rates": {"about": "Each is log₁₀ of a rate in s⁻¹, as ν exp(−E/kT) with that functional's energy. ν is 4.9 THz, the frequency in a sine-shaped well of the limiting hop's r²SCAN height, length and mass. That leaves out the entropy and the number of equivalent hops, which can add two or more decades, and an error of 0.1 eV is 0.75 decades at 400 °C.", "one interstitial's passages over the highest saddle": {"100 °C": {"r²SCAN": -41.6, "PBEsol": -44.0, "RPBE": -38.9, "optB86b-vdW": -42.4}, "400 °C": {"r²SCAN": -17.4, "PBEsol": -18.7, "RPBE": -15.9, "optB86b-vdW": -17.8}, "800 °C": {"r²SCAN": -6.2, "PBEsol": -7.0, "RPBE": -5.2, "optB86b-vdW": -6.4}}}, "the lowest form, in r²SCAN": {"form": "The guest is on a site of B, 0.01 Å from its centre. Empty or shared site: B (1.8 Å from the guest). An atom of B (2.2 Å from the guest) lies off the sites, 1.44 Å from an atom of B. An atom of B (2.2 Å from the guest) lies off the sites, 1.44 Å from an atom of B.", "guest's nearest atoms' distances, Å": {"B": [2.12, 2.12, 2.19, 2.19], "Zr": [2.68, 2.68, 2.72, 2.72, 2.72, 2.72]}, "guest's moment, μB": 0.0, "relaxation volume, Å³": 31.6, "atoms around the guest (x y z from it, Å)": "B 1.83 1.07 0.00; B -0.02 -2.12 0.00; B -1.43 1.66 0.00; B -2.15 0.41 0.00; Zr 1.66 -0.96 1.88; Zr 1.66 -0.96 -1.88; Zr 0.06 1.96 1.88; Zr -1.67 -1.03 1.88; Zr 0.06 1.96 -1.88; Zr -1.67 -1.03 -1.88; B 3.21 0.02 0.00; B 1.59 -2.79 0.00; B -1.61 -2.84 0.00; B 1.65 2.81 0.00; B -1.47 3.16 0.00; B -3.47 -0.31 0.00"}, "the highest saddle, in r²SCAN": {"on a hop in which": "an atom of B moves 1.85 Å, an atom of B moves 1.85 Å and the guest moves 1.07 Å", "guest's nearest atoms' distances, Å": {"B": [2.31, 2.31, 2.48, 2.49, 2.73, 2.74], "Zr": [2.61, 2.63, 2.68, 2.84]}, "guest's Bader charge, e": -0.05, "guest's Bader volume, Å³": 16.3, "guest's moment, μB": 0.0, "relaxation volume, Å³": 35.6, "atoms around the guest (x y z from it, Å)": "B -1.75 1.36 0.64; B -0.29 2.20 0.64; B -0.74 -2.37 -0.06; B 2.43 -0.54 -0.06; Zr 0.88 -1.50 1.94; Zr 0.86 -1.47 -2.01; Zr -0.87 1.52 -2.03; B -2.64 0.54 -0.40; B 0.87 2.57 -0.39; Zr -0.72 1.27 2.44; Zr -2.33 -1.30 1.70; Zr 2.30 1.38 1.70; Zr -2.36 -1.35 -1.88; Zr 2.36 1.37 -1.88; B 0.81 -3.22 -0.06; B 2.39 -2.31 -0.06"}, "path": {"about": "Energies here are r²SCAN's with the quicker settings, over form A, which is the lowest with the final ones. These hops can be repeated without end, and each round advances the guest by 1.58 Å along [0 1 0] on average.", "forms": {"A": {"energy, eV": 0.0, "form": "The guest is on a site of B, 0.01 Å from its centre. Empty or shared site: B (1.8 Å from the guest). An atom of B (2.2 Å from the guest) lies off the sites, 1.44 Å from an atom of B. An atom of B (2.2 Å from the guest) lies off the sites, 1.44 Å from an atom of B."}, "B": {"energy, eV": 0.34, "form": "The guest is on a site of B, 0.05 Å from its centre. Empty or shared site: B (3.1 Å from the guest). An atom of B (3.2 Å from the guest) lies off the sites, 1.45 Å from an atom of B. An atom of B (3.3 Å from the guest) lies off the sites, 1.45 Å from an atom of B."}, "C": {"energy, eV": 0.91, "form": "The guest is on a site of B, 0.02 Å from its centre. Empty or shared site: B (3.6 Å from the guest). An atom of B (3.1 Å from the guest) lies off the sites, 1.46 Å from an atom of B. An atom of B (4.1 Å from the guest) lies off the sites, 1.46 Å from an atom of B."}, "D": {"energy, eV": 2.93, "form": "The guest is on a site of B, 0.39 Å from its centre. Empty or shared sites: B (1.4 Å from the guest), B (2.8 Å from the guest), B (3.4 Å from the guest). An atom of B (2.3 Å from the guest) lies off the sites, 1.51 Å from an atom of B. An atom of B (3.0 Å from the guest) lies off the sites, 1.52 Å from an atom of B. An atom of B (3.4 Å from the guest) lies off the sites, 1.51 Å from an atom of B. An atom of B (3.7 Å from the guest) lies off the sites, 1.52 Å from an atom of B."}}, "hops": [{"from": "A", "to": "B", "in which": "an atom of B moves 1.17 Å", "top, eV": 0.86}, {"from": "B", "to": "C", "in which": "an atom of B moves 0.7 Å", "top, eV": 0.92}, {"from": "C", "to": "D", "in which": "an atom of B moves 1.67 Å", "top, eV": 3.22}, {"from": "D", "to": "D", "in which": "an atom of B moves 1.85 Å, an atom of B moves 1.85 Å and the guest moves 1.07 Å", "top, eV": 3.96}, {"from": "D", "to": "C", "in which": "an atom of B moves 1.67 Å", "top, eV": 3.22}, {"from": "C", "to": "B", "in which": "an atom of B moves 0.7 Å", "top, eV": 0.92}, {"from": "B", "to": "B", "in which": "an atom of B moves 0.79 Å and an atom of B moves 0.79 Å", "top, eV": 0.65}, {"from": "B", "to": "A", "in which": "an atom of B moves 1.17 Å", "top, eV": 0.86}]}, "run_times": ["r²SCAN relaxation of the perfect supercell, in our DFT code (192 atoms): 78 s on 16 vCPUs (AMD EPYC).", "r²SCAN single points at the full cutoff, on the fine mesh with a search for lower electronic states, and on the coarse mesh, in our DFT code (192 atoms): 706 s on 16 vCPUs (Intel Xeon).", "single points in PBEsol, RPBE, optB86b-vdW, in our DFT code (192 atoms): 275 s on 8 vCPUs (AMD EPYC).", "relaxations of a reference crystal or molecule in each functional, in our DFT code, 8 runs (2 to 36 atoms): 6 to 49 s each on 8 vCPUs (AMD EPYC).", "a search for forms and paths with the learned potential PET-OMat-S 1.0, which only proposes structures, 2 runs (193 atoms): 7,413 to 7,415 s each on 8 vCPUs (AMD EPYC).", "a stretch of the search for the lowest path, which is many r²SCAN relaxations and elastic bands, in our DFT code, 2 runs (193 atoms): 1,333 to 2,218 s each on one H100.", "a search for forms and paths with the learned potential PET-MAD-S 1.6, which only proposes structures (193 atoms): 15,045 s on 8 vCPUs (AMD EPYC).", "r²SCAN single points at the full cutoff, on the fine mesh with a search for lower electronic states, and on the coarse mesh, in our DFT code, 2 runs (193 atoms): 29 to 33 s each on one H100.", "single points in PBEsol, RPBE, optB86b-vdW, in our DFT code (193 atoms): 17 s on one H100."]}